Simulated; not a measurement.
{"reaction": "MoOCl3 + SiH2Cl2 → MoH(O)Cl2 + SiHCl3", "what": "Exchange of ligands in the gas: Cl on Mo changes places with H on the Si of SiH2Cl2.", "about": "One reaction of two uncharged molecules in the gas. The first is a precursor for atomic layer or chemical vapour deposition, a fragment of one or the product of its earlier exchanges, and the other a co-reactant, etchant, by-product or radical that it may meet. Such reactions run where doses overlap, and are only analogues of those on a surface. The reaction was listed by rule, so the same pair may react faster in another way, and its molecules may never have been made. Each is taken as a monomer, though some, such as BH3 and many of Al's, dimerise. Formulas show which atoms are joined, and no multiple bonds.", "method": {"program": "PySCF 2.15.1, in Gaussian basis sets with density fitting. Elements beyond Kr have scalar-relativistic core potentials, and lighter ones no relativity.", "search": "The learned potential OrbMol-v2 searched each molecule's shapes, conformers and spins. It sought the path from random guesses with the bonds half made, and by drawing the free molecules together, and followed each saddle down on both sides. Isomers of one complex are taken to interconvert freely.", "structures": "The lowest few forms of each molecule and the lowest path's saddles were relaxed in ωB97X-D3(BJ), in def2-TZVP with def2-SVP on C and H. So were that path's intermediates, and the reactants' complex and the deepest one where the potential binds them by over 34 kJ/mol, in one whole spin. That functional also gave the harmonic vibrations (by finite differences), the dipoles, the Mayer bond orders and the Hirshfeld charges, whose free atoms are spherical, spin-restricted Hartree–Fock ones.", "energies": "Single points on those structures in def2-TZVPD, with no counterpoise correction. ωB97M-V is the main method, and each molecule has the spin that is lowest in it. Open shells are unrestricted, and so is a singlet saddle, pair's complex or molecule with a partly filled d shell, where ωB97X-D3(BJ) finds that lower. Those states were tested for stability only in that functional, from which the others start. The d⁰ molecules of Cr, Ru and Os were tested too, unless a doubt says otherwise, but are taken as open shells only where all four functionals prefer that by 8 kJ/mol or more, since exact exchange favours it. Other singlet molecules are restricted and untested. r²SCAN has no exact exchange, and usually puts barriers too low. Spin–orbit coupling is left out, but for the levels of free O, OH and halogen atoms, which are from separate first-order PBE0 runs in our DFT code.", "CCSD(T)": "On restricted Hartree–Fock orbitals with a frozen core, in def2-TZVPP, plus MP2's change on going to def2-QZVPP. It isn't extrapolated to a complete basis. Transition metals' outer s and p shells, and the d shells of Ga to Br and In to I, are correlated in these valence bases with no counterpoise correction, which overbinds their saddles and complexes (by up to 26 kJ/mol, or 39%, in a few tests in MP2).", "thermal_terms": "Ideal gases at 1 bar, of rigid rotors with unscaled harmonic vibrations, each in one conformer. The entropy of modes under about 100 cm⁻¹ is damped by Grimme's formula. All the methods share these terms.", "rates": "Transition-state theory from the free reactants over each saddle, with Eckart's tunnelling. That is in series with their meeting, as hard spheres 5 Å across, and with the products' parting, by detailed balance with such a meeting (or for a single product, with its falling apart at kT/h). They're forward rates, in the limit of high pressure, with any complex in a steady state. An error of 10 kJ/mol changes one eightfold at 300 °C. The shared entropies' error can be tenfold too, and isn't in the spread."}, "known_errors": ["Against measurements on small molecules, ωB97M-V missed three of our five marks. Its reaction enthalpies are off by 7 kJ/mol on average (8%) in 27 cases with no transition metal, which passed, and by 20 (24%) in 14 with one, which missed. Its 16 rates of abstraction are off threefold on average, which passed. Its 12 other rates are off twentyfold, and their changes between like cases by 106%, which missed. The worst are its only two of transition metals: Ti(NMe2)4 with NH3 is ten million times too slow, for no known reason, and Fe(CO)4 with H2, which changes spin, 20,000 times too fast. Its 20 activation energies are off by 7 kJ/mol (42%), which missed. In that order CCSD(T), which lacks that Ti case, is off by 6%, 16%, elevenfold, eightfold and 21%. Four more cases have no calculated rate. Nearly all the rates are of silanes and germanes, and none is of Mo, W, Ru, Rh or Ir, nor of an exchange between centres, a silylation, an addition to an oxo or a transfer of O.", "In 47 random cases with a rate, most of them small, a separate search from other random starts gave one over ten times higher in 1 (2%), by 300,000 times, and over ten times lower in 2.", "DFT refines only the potential's lowest saddle for a stage, unless that fails. "], "molecules": {"MoOCl3": {"spin": "doublet", "reacting_bonds": ["Mo–Cl 2.24 Å, order 1.09"], "charges_e": ["Mo +0.76"], "dipole_D": 0.93, "symmetry_number": 1}, "SiH2Cl2": {"spin": "singlet", "reacting_bonds": ["Si–H 1.47 Å, order 0.94"], "charges_e": ["Si +0.35"], "dipole_D": 1.23, "symmetry_number": 2}, "MoH(O)Cl2": {"spin": "doublet", "reacting_bonds": ["Mo–H 1.66 Å, order 0.95"], "charges_e": ["Mo +0.72"], "dipole_D": 0.4, "symmetry_number": 1}, "SiHCl3": {"spin": "singlet", "reacting_bonds": ["Si–Cl 2.03 Å, order 1.22"], "charges_e": ["Si +0.35"], "dipole_D": 0.83, "symmetry_number": 3}}, "reaction_enthalpy_at_298_K_kJ_mol": {"ωB97M-V": -14.0, "PW6B95-D3(BJ)": -2.3, "PBE0-D3(BJ)": -4.2, "r²SCAN-D4": 2.1, "CCSD(T)": -8.0, "range": "16.1 kJ/mol, of values near zero", "signs": "differ"}, "of_which_zero_point_kJ_mol": -1.2, "reaction_entropy_at_298_K_J_mol_K": -6.1, "ωB97M-V_reaction_free_energy_at_1_bar_kJ_mol": {"100 °C": -12.0, "200 °C": -12.1, "300 °C": -12.2, "400 °C": -12.4}, "paths": [{"whole_spin": "doublet", "tries": 216, "path": "The lowest found. A lower one may exist.", "stages": [{"saddle_between": "the reactants' complex and the products' complex, by descents in DFT", "imaginary_mode_cm-1": "86i", "enthalpy_over_the_free_reactants_at_298_K_kJ_mol": {"ωB97M-V": 46.1, "PW6B95-D3(BJ)": 41.1, "PBE0-D3(BJ)": 34.5, "r²SCAN-D4": 42.7, "CCSD(T)": 45.2, "range": "11.6 kJ/mol, 28% of their mean size", "signs": "agree"}, "of_which_zero_point_kJ_mol": 5.6, "entropy_at_298_K_J_mol_K": -190.8, "parting": ["Mo–Cl 2.40 Å, order 0.65", "Si–H 1.63 Å, order 0.46"], "forming": ["Mo–H 1.80 Å, order 0.45", "Si–Cl 2.35 Å, order 0.63"], "other_bonds_between_the_two": ["Mo–Si 3.05 Å, order 0.23"], "charge_on_the_first_reactants_atoms_e": 0.01, "spin_on_them": 0.99, "structure_Å": "Mo 0.00 0.00 0.00; Cl -0.65 -0.23 2.17; Cl 2.04 -0.92 0.33; Cl -2.17 -0.77 -0.68; O 0.18 1.59 -0.32; Cl 0.43 -2.75 -3.10; Si -0.93 -1.29 -2.60; H 0.25 -0.88 -1.55; H -2.16 -1.94 -3.06; Cl -0.75 0.44 -3.65"}]}], "rates": {"°C": [100, 200, 300, 400], "log10_rate_constant_cm3_per_molecule_and_s": {"ωB97M-V": [-22.9, -21.4, -20.4, -19.7], "PW6B95-D3(BJ)": [-22.2, -20.9, -20.0, -19.3], "PBE0-D3(BJ)": [-21.3, -20.1, -19.4, -18.8], "r²SCAN-D4": [-22.4, -21.0, -20.1, -19.5], "CCSD(T)": [-22.8, -21.3, -20.3, -19.6], "range": [1.6, 1.3, 1.0, 0.9]}, "ωB97M-V_log10_chance_per_collision": [-13.3, -11.9, -11.0, -10.3], "ωB97M-V_limited_at_300_°C_by": "a saddle", "ωB97M-V_tunnelling_factor_at_the_highest_saddle": [1.0, 1.0, 1.0, 1.0]}, "run_times": ["search over shapes, conformers and spins, with the learned potential OrbMol-v2, 4 runs (5 atoms): 13 to 16 s each on 4 vCPUs (AMD EPYC, Intel Xeon).", "ωB97X-D3(BJ) relaxations and vibrations, and single points in four functionals, in PySCF, 2 runs (5 atoms): 481 to 859 s each on 16 vCPUs (AMD EPYC).", "ωB97X-D3(BJ) relaxations and vibrations, and single points in four functionals, in PySCF (5 atoms): 66 s on 4 vCPUs (AMD EPYC).", "ωB97X-D3(BJ) relaxations and vibrations, and single points in four functionals, in PySCF (5 atoms): 83 s on 8 vCPUs (Intel Xeon).", "search for a reaction's path, with the learned potential OrbMol-v2, 2 runs (10 atoms): 312 to 446 s each on 16 vCPUs (AMD EPYC).", "ωB97X-D3(BJ) saddle search and vibrations, and single points in four functionals, in PySCF (10 atoms): 3,784 s on 16 vCPUs (Intel Xeon).", "CCSD(T) in a triple-zeta basis, and MP2 in that and a quadruple-zeta one, in PySCF (10 atoms): 13,122 s on 32 vCPUs (Intel Xeon).", "CCSD(T) in a triple-zeta basis, and MP2 in that and a quadruple-zeta one, in PySCF (5 atoms): 1,049 s on 16 vCPUs (AMD EPYC).", "CCSD(T) in a triple-zeta basis, and MP2 in that and a quadruple-zeta one, in PySCF, 2 runs (5 atoms): 63 to 143 s each on 4 vCPUs (AMD EPYC).", "CCSD(T) in a triple-zeta basis, and MP2 in that and a quadruple-zeta one, in PySCF (5 atoms): 585 s on 8 vCPUs (AMD EPYC)."]}